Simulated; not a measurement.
{"material": "Fm-3m K₂Te(111) on P2₁2₁2₁ Rb₂Se₅(001)", "family": "junctions of semiconductors and insulators", "design": {"substrate": "Rb2Se5", "film": "K2Te", "fit": 1}, "method": "Our DFT code. r²SCAN+rVV10 with PAW at 480 eV and a dipole correction, on two stoichiometric slabs that meet at one interface, in vacuum. A metal's slab is about 12 Å thick, and another's about 18 to 22 Å, or less in the densest crystals. The learned potential PET-MAD, with D3, thins the strained film, relaxes each slab's far face, and searches the placings of a few stored endings. It moves a magnetic metal, and some other magnets, only as a whole, and those thin as a usual metal does. For up to three pairs of endings, DFT then relaxes up to 6 Å on each side of the interface, with the rest of the film rigid, and the same atoms of each slab alone. The values are those of the pair with the highest work of separation less the cost of its two cuts, which is the potential's less what the bare slabs gain in DFT. Band edges are the unstrained bulk crystals' in HSE06, plus spin–orbit shifts from r²SCAN in VASP where an element is as heavy as Cu (in a magnet, only with Se, Br, Te or I). They are lined up by the atoms' potentials in each slab's middle, and followed to the interface along any field there. Where a metal's carriers enter r²SCAN's own bands, they are read just behind the relaxed atoms. The crystals were relaxed once beforehand in VASP's r²SCAN+rVV10, and PET-MAD ranked their faces.", "check_against_measurements": {"summary": "The valence offsets were compared with published measurements on 103 pairs, whatever face was measured, and the conduction offsets on 40, many of them derived from measured gaps. They were 0.91 and 0.93 eV off (root mean square). Half of the valence offsets were within 0.38 eV, but 19 missed by over 1 eV, and the worst by 3.9 eV. Sorted afterwards, those with a face that is said to be made neutral by a partly filled plane, or with a warning of a field, did no better than predicting no change, and those with a gap of over 6 eV were about 1.2 eV off. The work and the dipole are unchecked. About a fifth of the library was added after this comparison: most of its magnets, ordered alloys and semimetals, every crystal of over 24 atoms, and those with Pr, Nd or a noble gas.", "properties": {"valence offset": {"bar": "missed, with a mean error in a change of 0.92 eV, against a bar of 0.35 and 1.76 for predicting no change", "least_change_taken_as_resolved": "0.95 eV"}, "conduction offset": {"bar": "missed, with a mean error in a change of 0.70 eV, against a bar of 0.35 and 1.42 for predicting no change", "least_change_taken_as_resolved": "0.95 eV"}}}, "known_limit": "Our DFT code often warns that a k-mesh, which is shifted off Γ, lacks the crystal's symmetry. For 107 bulk crystals with that warning, the HSE06 gaps were within 0.1 eV of VASP's. Its effect on the slabs is untested.", "no_result": "The band edges of bulk Rb₂Se₅ couldn't be calculated, so no DFT was run on the interface. The electrons did not reach self-consistency.", "run_times": ["structure search with the learned potential PET-MAD and D3 (186 atoms): 146 s on 16 vCPUs (Intel Xeon).", "r²SCAN+rVV10 potentials and edges of a bulk crystal in our DFT code, 2 runs (3 to 28 atoms): 7 to 22 s each on 16 vCPUs (AMD EPYC).", "HSE06 band edges of a bulk crystal in our DFT code (28 atoms): 33 s on 60 vCPUs (AMD EPYC).", "HSE06 band edges of a bulk crystal in our DFT code (3 atoms): 6 s on 16 vCPUs (AMD EPYC)."]}